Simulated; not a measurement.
{"formula": "Sr3LaRhO6", "space_group": "R-3c", "property": "Bader charges", "method": {"name": "r²SCAN, with Bader's analysis of the density", "program": "our DFT code", "known_error": "In our tests on over 100 crystals, our DFT code's and VASP's mean charges of an element differed by 0.01 e in the median, and by about 0.3 e at most, in perchlorates, where our DFT code's match a calculation with all the electrons."}, "notes": ["A Bader charge is not an oxidation state: in a salt it's usually smaller, and in an alloy it also counts how the atoms share the space.", "Our own script averages the atoms' charges, and gives any maximum of the density on a bond between two like atoms of a non-metal or metalloid to those atoms.", "The remaining notes are on the crystal's structure and ground state.", "In our tests on compounds of Rh, Ir, Pd, Pt or Au with oxygen or a halogen, the gap in r²SCAN was typically 30 to 50% narrower than HSE06's, which may itself be too wide."], "values": {"mean_charges_e": {"Sr": 1.59, "La": 1.95, "Rh": 1.18, "O": -1.31}, "mean_basin_volumes_Å3": {"Sr": 16.4, "La": 18.9, "Rh": 11.6, "O": 13.9}}, "structure": {"cell": {"a": 9.831, "c": 11.695}, "sites": [["Sr", "18e", 0.3714, 0, 0.25], ["La", "6a", 0, 0, 0.25], ["Rh", "6b", 0, 0, 0], ["O", "36f", 0.0263, 0.1853, 0.395]], "relaxed_in": "r²SCAN", "starting_structure": "a guess, made by putting other elements into another crystal's structure, and relaxing or resizing it with learned potentials"}, "ground_state": {"method": "r²SCAN", "program": "our DFT code", "energy_above_hull_meV_per_atom": 0, "magnetic_order": "none"}, "run_times": {"this_property": ["Our DFT code, r²SCAN single point with Bader charges (22 atoms, 128 k-points): 29 s on 4 vCPUs (AMD EPYC)."]}}